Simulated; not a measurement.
{"formula": "LaVGe", "space_group": "P4/nmm", "property": "magnetic ground state among collinear orders", "method": {"name": "r²SCAN", "program": "dft", "known_error": "On metals of V to Ni other than oxides and halides in our tests, it told rightly whether a magnet has a net moment or is an antiferromagnet in 82 of 96, made strong magnets' net moments 14% too large on average, and gave moments to 13 of 22 that have no magnetic order. Its competing phases and elements may have used any of our builds. Put on one zero, their energies agreed within 0.13 meV per atom in nine of ten, but about one magnetic run in fifty ended in another state."}, "notes": ["The moments are spins alone, and a site's is that within a sphere whose radius is about 0.4 of its atom's shortest bond.", "Plain r²SCAN's moments in the antiferromagnetic metals that we tested were about right where the measured ones are large, but 1 to 2 μB too high where those are about 2 μB or less. Plain r²SCAN also gives moments, small or large, to many metals that have no magnetic order.", "r²SCAN's large moments on V made several metals' volumes over 5% too large in our tests."], "caution": "Some of these results are doubtful; see the notes after them.", "structure": {"origin_choice": 2, "cell": {"a": 4.048, "c": 8.278}, "sites": [["La", "2c", 0.25, 0.25, 0.3476], ["V", "2a", 0.75, 0.25, 0], ["Ge", "2c", 0.25, 0.25, 0.7968]], "relaxed_in": "r²SCAN", "starting_structure": "a guess, made by putting other elements into a structure that a learned potential had relaxed, and scaling its cell"}, "values": {"magnetic_order": "antiferromagnetic", "kind_of_order_is_decided_in_this_method": true, "net_moment_μB_per_formula_unit": 0.0, "site_moments_μB": {"La": [0.21, -0.21], "V": [1.66, -1.66]}, "list_of_orders": [{"order": "the ground state's order (spins opposed in all of the V–V pairs at 2.86 Å and half of the La–V pairs at 3.52 Å)", "energy_meV_per_magnetic_atom": -135}, {"order": "spins opposed in all of the V–V pairs at 2.86 Å (no moment on La)", "energy_meV_per_magnetic_atom": -131}, {"order": "spins opposed in half of the V–V pairs at 2.86 Å (0.1 μB on La)", "energy_meV_per_magnetic_atom": -75}, {"order": "parallel spins (1.0 μB on V)", "energy_meV_per_magnetic_atom": 0}]}, "ground_state": {"method": "r²SCAN", "program": "dft", "energy_above_hull_meV_per_atom": 141}, "notes_on_the_results": {"notes": ["By their coarse meshes of k-points, the list's energies can be several meV off.", "Spins are opposed in all of the V–V pairs at 2.86 Å and in none at 4.05 Å.", "This is the lowest state found from 21 collinear starts. The list's distances and energies, per V, are from rougher runs with fewer k-points, on one structure close to the final one. With the two compared states relaxed and with the full k-points, this state lies 98 meV per V below the state that parallel spins led to. Some spins of a parallel start turned over by themselves, so there is no relaxed parallel state to compare with. The list leaves out further states, from +0.9 up.", "In its magnetic order, a distortion strains the crystal by up to 1.0%, which is averaged out in the structure that is given."]}}